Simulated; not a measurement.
{"property": "local vibrational modes of a defect", "host": "wurtzite GaN", "formula": "GaN", "defect": "Ge on a site of Ga paired with Li on a site of Ga", "symbol": "Ge_Ga–Li_Ga", "charge": "-1", "space_group_of_the_host": "P6_3mc", "series": ["Local modes of Li on a site of Ga paired with another defect, in wurtzite GaN", "Local modes of Ge_Ga–Li_Ga in wurtzite GaN, by charge", "Local modes of Ge_Ga–Li_Ga(-1) across hosts"], "method": "Every value is calculated by DFT, and not measured, in the plane-wave PAW program VASP 6.6.1, and is in the meta-GGA r²SCAN unless it's under another method's name. The cell has 72 sites, on the lattice of r²SCAN in our DFT code, with one mean-value k-point, a cutoff of 500 eV and the PAW files Ga_d_GW, Ge_d, Li_sv_GW and N_GW_new. Its charge has a uniform background, and its forces no correction for that. Each run began with a rough one in PBEsol, from neutral atoms, whose mismatch in charge can set off a BRMIX warning there. The form and spin that it starts from were the lowest at this charge in HSE06, in a search of many sites, shapes and spins in our DFT code, on an earlier build, in which this charge is stable for some Fermi levels. That leaves out states whose carrier spreads into the host's bands. Such a search misses a lower form in about 4% of cases. r²SCAN relaxed that start, and moved the light atom (Li#1) by ±0.02 Å along three axes. The other force constants began as the perfect supercell's in r²SCAN, with guessed springs for new bonds. Those that a local mode needs were then calculated, by further moves along it, until at least 95% of it lay along calculated moves. That analysis is by our own code. To compare methods, the screened hybrid HSE06 and the GGAs PBEsol and RPBE were each set to relax the defect in that cell, and to move it there along the highest of those modes, up to three (only the highest of a degenerate set), allowing for a small change in their shape. All keep that one lattice. Each method's own would change its values. There is no dispersion term, spin–orbit coupling, temperature or zero-point expansion of the lattice.", "lab_check": "For modes of heavier atoms, r²SCAN passed a check against 45 measured lines in semiconductors, with none in an oxide. It found no mode for one. Its harmonic values of the rest were 2.0% off on average and 9% at worst, and its changes between defects in one host were 8% off, with the right sign in 269 of the 270 that were over 3%. HSE06 was about 2% off, and PBEsol and RPBE 3 to 4% too low. Over both H and heavier atoms, 45 isotope shifts were 4.6% off. Most of the measured lines were read in abstracts, reviews and tables, and no mode in a gap of the host's bands was among them.", "known_error": "In 95 defects in oxides, nitrides and other crystals with wide gaps, a cell of about twice this size changed local modes by 0.5% on average and 2.6% at most, but for one that relaxed otherwise. A 2×2×2 k-mesh changed those of about 120 defects by 0.2% on average and 3% at most. Harder PAW files at 950 eV changed 115 defects' modes by 0.5% on average and 7% at most. Moving every atom changed three defects' by at most 0.2%. A mode near a band's edge can count as local in one cell and not in another, and one can be missed if it's weakly localised, above all in a gap, or if it lies mostly on a displaced neighbour. Under 1,000 cm⁻¹ HSE06's values, which come from its forces, are now and then rough. ", "definitions": "A local mode here lies outside the perfect crystal's phonon bands (over 1% above their top, or in a gap and 2.5% clear of them), and has at least 30% of its kinetic energy on the light atoms and their neighbours. The defect's other atoms may have modes of their own, which are given apart, and only where they were calculated and lie over 2% above the bands. The point group is that of the atoms within about 3 Å of the defect, to 0.05 Å. Modes that it makes degenerate are given as one, at their mean, since the cell's shape and its k-points can split them, and can lower the point group too. Wavenumbers are harmonic unless they're called anharmonic, and are for each element's commonest isotope. Whether a mode shows in infrared absorption or Raman scattering isn't calculated. A light atom's force constants and own wavenumbers are with every other atom held, along its three principal axes, and aren't lines of a spectrum. Its quartiles are those of the wavenumbers among which its kinetic energy along that axis is shared once all atoms move. Inside the host's bands these are rough, since they rest mostly on the perfect crystal's force constants, and are no sharp lines. A small v is a vacancy.", "notes": ["HSE06 has no value for a mode that may mix strongly with others in that method, or that it found unstable.", "RPBE has no value for a mode that may mix strongly with others in that method, or that it found unstable.", "r²SCAN with harder PAW files at 950 eV has no value for a mode that may mix strongly with others in that method, or that it found unstable."], "structure_in_r²SCAN": {"shape": "One Ge lies on a 4-fold site of Ga, with 4 N at 1.83 to 1.90 Å. One Li lies on a 4-fold site of Ga, with 4 N at 2.01 to 2.08 Å. Those two atoms are 3.16 Å apart.", "point_group": "Cs", "atoms_Å": {"Li#1": "0.000 0.000 0.000", "N#2": "1.660 0.928 -0.650", "N#3": "-1.658 0.932 -0.650", "N#4": "0.001 -0.022 2.022", "N#5": "0.002 -1.950 -0.727", "Ge#6": "0.002 -1.863 -2.550", "Ga#7": "0.000 -1.821 2.574", "N#8": "0.003 -0.092 -3.212", "Ga#9": "3.160 -0.002 0.005"}, "largest_force_left_eV/Å": 0.004}, "electrons_in_r²SCAN": {"net_spin_μB": 0, "least_gap_within_one_spin_at_the_k_point_eV": 3.31, "energies_of_other_net_spins_above_it_unrelaxed_eV": {"2 μB": 3.35}}, "top_of_the_host's_phonon_bands_in_r²SCAN": "742 cm⁻¹, from the force constants of a perfect cell of 156 sites. Those lack the long-range field of the longest longitudinal optical waves, which may lie higher, or in a gap. Without that field a gap among the optical bands can also close, and a mode in it then isn't listed.", "local_modes": [{"r²SCAN_wavenumber_cm⁻¹": 775, "degeneracy": 1, "lies": "4% above the host's phonon bands, but so near them that the longest longitudinal optical waves, which the cell lacks, may reach it", "motion": "It's mostly a motion of other atoms, with under a tenth of its kinetic energy on Li#1.", "shares_of_its_kinetic_energy": {"N#5": 0.7, "Ge#6": 0.04, "N#3": 0.04, "N#2": 0.03}, "moves_for_a_longest_of_1": {"Li#1": "0.00 -0.03 0.11", "N#2": "-0.09 0.02 -0.19", "N#3": "0.10 0.03 -0.20", "N#4": "0.00 0.14 0.02", "N#5": "0.01 0.26 -0.97", "Ge#6": "0.00 -0.01 0.10", "N#8": "0.00 -0.07 0.11"}, "isotopes_in_r²SCAN": [{"change": "¹⁵N in place of ¹⁴N at N#5", "wavenumber_cm⁻¹": 760, "shift_cm⁻¹": -15.4}], "by_method_cm⁻¹": {"r²SCAN": 775, "HSE06": 785, "PBEsol": 753, "RPBE": 757, "r²SCAN with harder PAW files at 950 eV": 774}, "methods'_range_as_%_of_their_mean": 4.2}, {"r²SCAN_wavenumber_cm⁻¹": 757, "degeneracy": 1, "lies": "2% above the host's phonon bands, but so near them that the longest longitudinal optical waves, which the cell lacks, may reach it", "motion": "It's mostly a motion of other atoms, with under a tenth of its kinetic energy on Li#1.", "shares_of_its_kinetic_energy": {"N#2": 0.26, "N#3": 0.24, "N#4": 0.15, "N#8": 0.02}, "moves_for_a_longest_of_1": {"Li#1": "0.01 0.22 0.04", "N#2": "0.41 -0.88 -0.26", "N#3": "-0.46 -0.85 -0.13", "N#4": "-0.02 -0.77 0.02", "N#5": "0.01 0.05 -0.16", "Ga#7": "0.00 0.07 -0.02", "N#8": "0.02 -0.27 0.09", "Ga#9": "-0.05 0.05 -0.02"}, "changes_of_bonds_with_those_moves": {"Li#1–N#5": 0.22}, "by_method_cm⁻¹": {"r²SCAN": 757, "HSE06": 762, "PBEsol": 733, "RPBE": 737, "r²SCAN with harder PAW files at 950 eV": 755}, "methods'_range_as_%_of_their_mean": 4.0}, {"r²SCAN_wavenumber_cm⁻¹": 519, "degeneracy": 1, "lies": "in the gap between the host's phonon bands, from 342 to 538 cm⁻¹", "shares_of_its_kinetic_energy": {"Li#1": 0.46, "N#2": 0.16, "N#3": 0.11, "N#4": 0.07}, "moves_for_a_longest_of_1": {"Li#1": "0.09 0.47 -0.88", "N#2": "-0.34 -0.19 0.14", "N#3": "0.28 -0.16 0.12", "N#4": "0.00 0.02 0.27"}, "changes_of_bonds_with_those_moves": {"Li#1–N#2": -0.99, "Li#1–N#3": -0.77, "Li#1–N#4": 1.15}, "direction_of_Li#1's_move": "29° from the c axis", "isotopes_in_r²SCAN": [{"change": "⁶Li in place of ⁷Li at Li#1", "no_value": "It then mixes with other modes, or no longer counts as local."}], "by_method_cm⁻¹": {"r²SCAN": 519, "PBEsol": 506}, "methods'_range_as_%_of_their_mean": 2.4}, {"r²SCAN_wavenumber_cm⁻¹": 502, "degeneracy": 1, "lies": "in the gap between the host's phonon bands, from 342 to 538 cm⁻¹", "motion": "It mainly stretches N#4–Li#1.", "shares_of_its_kinetic_energy": {"N#4": 0.32, "Li#1": 0.16, "N#3": 0.14, "N#2": 0.12, "N#8": 0.06, "Ga#7": 0.02}, "moves_for_a_longest_of_1": {"Li#1": "0.08 -0.71 -0.70", "N#2": "0.50 0.29 -0.18", "N#3": "-0.54 0.33 -0.20", "N#4": "0.00 0.00 1.00", "Ga#7": "0.00 0.07 -0.09", "N#8": "-0.01 0.12 0.43", "Ga#9": "-0.07 0.02 -0.02"}, "changes_of_bonds_with_those_moves": {"Li#1–N#2": 0.64, "Li#1–N#3": 0.82, "Li#1–N#4": 1.69, "Li#1–N#5": -0.91}, "isotopes_in_r²SCAN": [{"change": "⁶Li in place of ⁷Li at Li#1", "wavenumber_cm⁻¹": 513, "shift_cm⁻¹": 11.2}, {"change": "¹⁵N in place of ¹⁴N at N#4", "wavenumber_cm⁻¹": 496, "shift_cm⁻¹": -5.6}]}, {"r²SCAN_wavenumber_cm⁻¹": 476, "degeneracy": 1, "lies": "in the gap between the host's phonon bands, from 342 to 538 cm⁻¹", "motion": "It mainly stretches N#5–Li#1.", "shares_of_its_kinetic_energy": {"N#5": 0.49, "Li#1": 0.35, "N#8": 0.03}, "moves_for_a_longest_of_1": {"Li#1": "-0.01 0.96 0.28", "N#2": "0.07 0.05 -0.02", "N#3": "-0.10 0.07 -0.03", "N#4": "0.00 0.02 0.10", "N#5": "0.00 -0.82 -0.19", "Ge#6": "0.00 0.03 0.05", "N#8": "-0.01 0.05 0.18"}, "changes_of_bonds_with_those_moves": {"Li#1–N#2": -0.26, "Li#1–N#3": -0.24, "Li#1–N#4": -0.16, "Li#1–N#5": 1.83}, "direction_of_Li#1's_move": "74° from the c axis", "isotopes_in_r²SCAN": [{"change": "⁶Li in place of ⁷Li at Li#1", "wavenumber_cm⁻¹": 487, "shift_cm⁻¹": 11.5}, {"change": "¹⁵N in place of ¹⁴N at N#5", "wavenumber_cm⁻¹": 469, "shift_cm⁻¹": -7.4}]}, {"r²SCAN_wavenumber_cm⁻¹": 425, "degeneracy": 1, "lies": "in the gap between the host's phonon bands, from 342 to 538 cm⁻¹", "shares_of_its_kinetic_energy": {"Li#1": 0.31, "N#2": 0.19, "N#3": 0.17, "Ga#9": 0.06}, "moves_for_a_longest_of_1": {"Li#1": "-1.00 -0.03 0.08", "N#2": "-0.47 -0.25 0.18", "N#3": "-0.44 0.24 -0.16", "N#4": "-0.02 0.00 0.05", "N#8": "-0.07 0.00 -0.01", "Ga#9": "0.13 -0.04 0.03"}, "changes_of_bonds_with_those_moves": {"Li#1–N#2": 0.3, "Li#1–N#3": -0.26}, "direction_of_Li#1's_move": "85° from the c axis", "isotopes_in_r²SCAN": [{"change": "⁶Li in place of ⁷Li at Li#1", "wavenumber_cm⁻¹": 434, "shift_cm⁻¹": 8.3}]}, {"r²SCAN_wavenumber_cm⁻¹": 421, "degeneracy": 1, "lies": "in the gap between the host's phonon bands, from 342 to 538 cm⁻¹", "shares_of_its_kinetic_energy": {"Li#1": 0.41, "N#5": 0.23, "Ge#6": 0.06, "N#4": 0.04}, "moves_for_a_longest_of_1": {"Li#1": "0.03 0.90 0.43", "N#2": "0.10 0.09 -0.03", "N#3": "-0.08 0.08 -0.02", "N#4": "0.00 0.01 0.21", "N#5": "0.00 0.52 0.11", "Ge#6": "0.00 -0.04 -0.12", "N#8": "0.00 0.01 -0.06"}, "changes_of_bonds_with_those_moves": {"Li#1–N#2": -0.17, "Li#1–N#3": -0.15, "Li#1–N#4": -0.21, "Li#1–N#5": 0.48}, "direction_of_Li#1's_move": "65° from the c axis", "isotopes_in_r²SCAN": [{"change": "⁶Li in place of ⁷Li at Li#1", "wavenumber_cm⁻¹": 431, "shift_cm⁻¹": 10.1}, {"change": "¹⁵N in place of ¹⁴N at N#5", "wavenumber_cm⁻¹": 417, "shift_cm⁻¹": -3.9}]}, {"r²SCAN_wavenumber_cm⁻¹": 419, "degeneracy": 1, "lies": "in the gap between the host's phonon bands, from 342 to 538 cm⁻¹", "shares_of_its_kinetic_energy": {"Li#1": 0.32, "N#4": 0.19, "N#3": 0.08, "Ga#7": 0.07, "N#2": 0.05}, "moves_for_a_longest_of_1": {"Li#1": "-0.06 0.40 -0.91", "N#2": "0.22 0.14 -0.12", "N#3": "-0.28 0.18 -0.14", "N#4": "0.00 0.01 -0.55", "N#5": "0.00 0.11 0.00", "Ga#7": "0.00 -0.12 0.08", "N#8": "0.00 0.03 0.06"}, "changes_of_bonds_with_those_moves": {"Li#1–N#2": -0.15, "Li#1–N#3": -0.18, "Li#1–N#4": 0.37}, "direction_of_Li#1's_move": "24° from the c axis", "isotopes_in_r²SCAN": [{"change": "⁶Li in place of ⁷Li at Li#1", "wavenumber_cm⁻¹": 427, "shift_cm⁻¹": 8.6}, {"change": "¹⁵N in place of ¹⁴N at N#4", "wavenumber_cm⁻¹": 415, "shift_cm⁻¹": -3.3}]}], "light_atoms_in_r²SCAN": [{"atom": "Li#1", "neighbours_Å": {"N#2": 2.01, "N#3": 2.01, "N#4": 2.022, "N#5": 2.081}, "principal_axes": [{"axis": "-1.00 0.04 -0.06", "force_constant_eV/Å²": 6.17, "own_wavenumber_cm⁻¹": 489, "quartiles_cm⁻¹": [430, 530, 530]}, {"axis": "0.07 0.41 -0.91", "force_constant_eV/Å²": 5.81, "own_wavenumber_cm⁻¹": 475, "quartiles_cm⁻¹": [420, 520, 520]}, {"axis": "0.01 0.91 0.41", "force_constant_eV/Å²": 5.17, "own_wavenumber_cm⁻¹": 448, "quartiles_cm⁻¹": [420, 480, 480]}]}], "bonds_by_method_Å": {"mean from Li#1 to N#2, N#3, N#4 and N#5": {"r²SCAN": 2.031, "HSE06": 2.042, "PBEsol": 2.032, "RPBE": 2.003, "r²SCAN with harder PAW files at 950 eV": 2.033}}, "host_crystal": {"primitive_cell_Å": ["3.1839 0.0000 0.0000", "-1.5920 2.7574 0.0000", "0.0000 0.0000 5.1846"], "supercell_matrices": {"72 sites": [[-2, 1, 1], [2, -1, 1], [3, 3, 1]]}}, "run_times": ["r²SCAN relaxation, force constants and local modes, in VASP, in the small cell (72 atoms): 11,246 s on 16 vCPUs (Intel Xeon).", "HSE06 relaxation and displacements, in VASP, in the small cell (72 atoms): 2,731 s on 32 vCPUs (Intel Xeon).", "PBEsol relaxation and displacements, in VASP, in the small cell (72 atoms): 700 s on 16 vCPUs (AMD EPYC).", "RPBE relaxation and displacements, in VASP, in the small cell (72 atoms): 751 s on 16 vCPUs (AMD EPYC).", "r²SCAN relaxation and displacements, in VASP, in the small cell, with harder PAW files at 950 eV (72 atoms): 2,768 s on 16 vCPUs (AMD EPYC).", "r²SCAN single point at another spin, in VASP, in the small cell (72 atoms): 220 s on 16 vCPUs (Intel Xeon)."]}